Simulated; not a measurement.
{"formula": "PbBiO2(NO3)", "space_group": "Cm", "property": "band gap", "method": {"name": "HSE06, without phonons or spin–orbit coupling, but for the values that name the coupling", "program": "dft", "known_error": "In our tests on 150 semiconductors to which it gave 1 to 4 eV, HSE06 missed the measured gap by 0.3 eV on average, and was up to about 1 eV too narrow in ionic ones."}, "notes": ["The change that spin–orbit coupling makes to the gap is from HSE06 made self-consistent with it.", "In our tests on 16 gaps under 4 eV, HSE06 with the coupling was 0.2 eV narrower than measured on average, and it can be 1 eV narrower in an ionic crystal."], "structure": {"cell": {"a": 5.615, "b": 14.439, "c": 5.642, "beta": 90.1}, "sites": [["Pb", "4b", 0, 0.1593, 0], ["Bi", "4b", 0.0099, 0.326, 0.5002], ["N", "2a", -0.0059, 0, 0.4604], ["N", "2a", 0.5212, 0, 0.9575], ["O", "2a", 0.6669, 0, 0.7903], ["O", "2a", 0.826, 0, 0.3154], ["O", "4b", 0.077, 0.0755, 0.533], ["O", "4b", 0.2569, 0.2488, 0.2632], ["O", "4b", 0.2576, 0.2487, 0.7392], ["O", "4b", 0.4492, 0.0757, 0.0401]], "relaxed_in": "r²SCAN+rVV10", "starting_structure": "a guess, made by putting other elements into another crystal's structure, and relaxing or resizing it with learned potentials"}, "values": {"band_gap_eV": 3.23, "gap_type": "direct", "valence_top_at": "Γ", "conduction_bottom_at": "Γ", "least_direct_gap_eV": 3.23, "band_gap_with_spin_orbit_eV": 3.13, "least_direct_gap_with_spin_orbit_eV": 3.13}, "ground_state": {"method": "r²SCAN+rVV10", "program": "dft", "energy_above_hull_meV_per_atom": 0, "band_gap_eV": 2.36, "band_gap_with_spin_orbit_eV": 2.29, "magnetic_order": "none"}, "run_times": {"this_property": ["HSE06 single point with band energies (16 atoms, 36 k-points, bands at 4 k-points): 36 s on 16 vCPUs (Intel Xeon).", "HSE06 single point (16 atoms, 3×3×3 k-mesh): 25 s on 16 vCPUs (Intel Xeon).", "HSE06+SOC single point (16 atoms, 3×3×3 k-mesh): 66 s on 16 vCPUs (AMD EPYC).", "Together these used 34 vCPU-minutes."]}}